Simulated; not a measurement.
{"material": "P4/mmm TiAlN₂(001) [rock salt (100)] on P-1 HfZrO₄(110) [baddeleyite (110)]", "family": "metals on semiconductors and insulators", "design": {"substrate": "HfZrO4", "film": "TiAlN2", "fit": 1}, "method": "One abrupt interface between two stoichiometric slabs in vacuum, at 0 K, with the film strained to the substrate. Indices are on the axes of each space group's standard setting. Each crystal was relaxed beforehand in r²SCAN+rVV10 in VASP. The learned potential PET-MAD ranked its faces and endings, and with D3 chose the arrangement, and but for magnetic metals and some other magnets set the film's thinning and inner displacements and each slab's far face, which DFT holds as they are. r²SCAN+rVV10 in our DFT code (PAW, 480 eV, dipole correction) relaxed up to 6 Å on each side of the interface, and the same atoms of each slab alone, for up to three pairs of endings. The values are those of the pair with the highest work of separation less the cost of its two cuts, which is the potential's less what the bare slabs gain in DFT. Band edges are those of the unstrained bulk crystals in HSE06, plus any spin–orbit shift from r²SCAN in VASP, lined up by the atoms' potentials in each slab's middle, and followed to the interface along any field there.", "check_against_measurements": {"summary": "The barriers were compared with published measurements on 249 pairs, whatever face was measured and with a pair's two barriers related by its measured gap, and were 0.45 eV off for electrons and 0.53 for holes (root mean square), with the largest misses on wide gaps. Their differences between two substrates under one metal beat predicting none, though for electrons only narrowly without the gaps of over 5 eV, but those between two metals on one substrate didn't: they were 0.44 eV off against 0.38, though 70% of those measured at 0.2 eV or more had the right sign. The works were compared with those of 62 pairs, mostly from liquid drops on ceramics or glass and then raised by 28% (the median by which the solid metals' calculated surface energies exceed their liquids' measured surface tensions), and were 0.76 J/m² too high on average, most of all on nitrides, SiC and diamond, and their differences were worse than predicting none (1.04 against 0.54 J/m²). The dipole is unchecked. Where two metals' barriers were calculated to differ by 0.65 eV or more, the measured difference was typically a third of that, so a ranking of metals is the calculation's, and may not hold in real contacts. The 25 electron barriers that were calculated at 0.6 eV or less, with 1.5 eV or more for holes, were 0.5 eV too low on average. About a fifth of the library was added after this comparison: most of its magnets, ordered alloys and semimetals, every crystal of over 24 atoms, and those with Pr, Nd or a noble gas. Eleven electron barriers with those metals, seven of them Cr's, were then 0.77 eV off, or 0.43 without Cr on BN, which was 2.2 eV too low. Three more were stopped unfinished.", "properties": {"electron barrier": {"bar": "missed, with an error in a change of substrate of 0.63 eV, against a bar of 0.40 and 1.31 for predicting no change", "least_change_taken_as_resolved": "0.65 eV"}, "hole barrier": {"bar": "missed, with an error in a change of substrate of 0.80 eV, against a bar of 0.40 and 1.71 for predicting no change", "least_change_taken_as_resolved": "0.8 eV"}}, "failed": {"a barrier's change between two metals on one substrate": "an error of 0.44 eV, against a bar of 0.40 and 0.38 for predicting no change", "work of separation": "an error in a change of 1.04 J/m², against a bar of 0.45 and 0.54 for predicting no change"}}, "known_limit": "Against measurements of liquid metals on crystals with a gap, this method's works of separation did worse than predicting no change. They are those of ideal, clean faces, and can be many times the measured ones, above all on diamond, SiC and nitrides.", "warnings": ["Under this face, TiAlN₂'s ordered cell has planes with unlike shares of Al and Ti, where a random alloy's are alike. So its bare levels and the values belong to this ordering and ending, and needn't be the alloy's.", "HfZrO₄ is a small ordered cell, which stands for a crystal whose mixed atoms are usually disordered. Its gap and band edges may differ from a random one's by a few tenths of an eV.", "TiAlN₂ is a small ordered cell, which stands for a crystal whose mixed atoms are usually disordered.", "Nothing tests how far the two crystals would react in time, or whether this interface could be grown. Other faces, endings or oxygen contents can give very different values."], "caution": "Some of these results are doubtful; see the notes after them.", "substrate": {"formula": "HfZrO4", "space_group": "P-1", "lattice_lengths_A": [5.118, 5.194, 5.295], "face": "(110)", "cells_in_the_ending": 1, "outer_planes_before_relaxing": "ZrO₃, Hf at 0.5 Å, O at 0.8 Å, O at 1.5 Å", "on_the_relaxed_bare_face": "each element's outermost atom lies at a depth of 0.0 Å for O, 0.4 Å for Zr and 0.5 Å for Hf", "hse06_gap_eV": 5.37, "r2scan_rvv10_gap_without_spin_orbit_coupling_eV": 4.29, "spin_orbit_coupling_included": true, "bare_ionisation_energy_eV": 6.95, "bare_electron_affinity_eV": 1.58}, "film": {"formula": "TiAlN2", "space_group": "P4/mmm", "lattice_lengths_A": [2.923, 2.923, 4.207], "face": "(001)", "cells_in_the_ending": 1, "outer_planes_before_relaxing": "AlN, TiN at 2.1 Å", "on_the_relaxed_bare_face": "each element's outermost atom lies at a depth of 0.0 Å for N, 0.1 Å for Al and 2.2 Å for Ti", "note": "The lattice lengths are the unstrained crystal's, and the bare levels the strained film's.", "bare_work_function_eV": 2.61}, "fit": "9 cells of TiAlN₂(001) on 2 of HfZrO₄(110), with [100] along [1-1-1], in 76.6 Å² and 228 atoms; the film is strained by +2.8% and −3.0% in the plane and +0.3% along its normal", "values": {"electron_barrier_eV": 0.82, "hole_barrier_eV": 4.55, "work_of_separation_J_per_m2": 1.69, "shortest_distance_across_A": 1.81, "interface_dipole_eV": 0.21}, "standard_errors": {"work_of_separation_J_per_m2": 0.02, "electron_barrier_eV": 0.04, "hole_barrier_eV": 0.04, "interface_dipole_eV": 0.51, "shortest_distance_across_A": 0.11}, "definitions": {"electron_barrier_eV": "The substrate's conduction edge less the Fermi level.", "hole_barrier_eV": "The Fermi level less the substrate's valence edge.", "work_of_separation_J_per_m2": "The energy to part the interface into two relaxed slabs, with the film still strained.", "shortest_distance_across_A": "The shortest distance between an atom of the substrate and one of the film.", "interface_dipole_eV": "How far joining raises the film's levels against the substrate's, from where a common vacuum level puts them.", "standard_errors": "Rough allowances for tied endings, a field in a slab, charge in r²SCAN's bands or a semimetal's gap on the k-mesh. They aren't statistical, and leave out the method's own error."}, "search": ["the learned potential PET-MAD, with D3's dispersion, relaxed 32 placings of 2 pairs of endings, and has a work of separation of 1.97 J/m² for this one", "HfZrO₄ ends, before relaxing and in one cell of its face, in ZrO₃, Hf at 0.5 Å, O at 0.8 Å, O at 1.5 Å", "TiAlN₂ ends, before relaxing and in one cell of its face, in AlN, TiN at 2.1 Å", "HfZrO₄'s indices are on its ordered cell's axes, and its (110) is the (110) face of its parent baddeleyite", "TiAlN₂'s indices are on its ordered cell's axes, and its (001) is the (100) face of its parent rock salt"], "other_endings": ["in the same DFT with TiAlN₂ ending in TiN, AlN at 2.1 Å, which ranks 0.04 J/m² behind: electron barrier 0.90 eV, hole barrier 4.47 eV, dipole −0.80 eV and work of separation 1.64 J/m², with a bare work function of 1.68 eV for TiAlN₂ and Ti–O nearest across (its joined cell's furthest atom, of O, moved 0.47 Å)", "another pair of endings ties with the first, in this ranking or in the potential's alone, so its values could have come first"], "bonding": "shortest distance across 1.81 Å (Al–O, the film's atom first); contacts within 1.17 times their covalent radii and 0.7 Å of both atoms' shortest: Al–O 9.1 per nm² at 1.81–1.99 Å, N–Zr 2.6 per nm² at 2.29–2.36 Å, N–Hf 2.6 per nm² at 2.37–2.41 Å, Al–Zr 1.3 per nm² at 2.86 Å", "structure": {"cell_A": [[-4.474, 7.237, 0.0], [-6.115, -7.237, 0.0], [0.0, 0.0, 43.2]], "symbols": "O O O Zr Hf O O Hf Zr O O O O O O Zr Hf O O Hf Zr O O O O O O Zr Hf O O Hf Zr O O O O O O Zr Hf O O Hf Zr O O O O O O Zr Hf O O Hf Zr O O O O O O Zr Hf O O Hf Zr O O O O O O Zr Hf O O Hf Zr O O O O O O Zr Hf O O Hf Zr O O O O O O Zr Hf O O Hf Zr O O O O O O Zr Hf O O Hf Zr O O O Ti N Al N Ti N Al N Ti N Al N Ti N Al N Ti N Al N Ti N Al N Ti N Al N Ti N Al N Ti N Al N Ti N Al N Ti N Al N Ti N Al N Ti N Al N Ti N Al N Ti N Al N Ti N Al N Ti N Al N Ti N Al N Ti N Al N Ti N Al N Ti N Al N Ti N Al N Ti N Al N Ti N Al N Ti N Al N Ti N Al N Ti N Al N", "substrate_atoms": 120, "positions_from_the_learned_potential_A": [[-2.73, 4.17, 7.07], [-6.33, -2.98, 7.12], [-9.13, -0.1, 7.19], [-7.51, -4.66, 7.43], [-7.6, -1.35, 7.58], [-1.25, 0.48, 7.4], [-5.01, 2.27, 8.55], [-4.04, 4.07, 8.69], [-4.87, 0.23, 8.83], [-2.39, 2.7, 9.08], [-6.13, -1.46, 9.15], [-8.76, -1.55, 9.26], [-3.68, 0.66, 10.62], [-1.04, 0.75, 10.69], [-4.04, 3.63, 10.77], [-7.52, -1.01, 10.93], [-2.33, 2.38, 11.12], [-7.52, -3.05, 11.37], [-5.78, -1.29, 12.09], [-4.9, 0.52, 12.4], [-5.78, -3.29, 12.59], [-8.44, -0.68, 12.71], [-7.01, -5.08, 12.8], [-3.54, 2.22, 12.85], [-3.68, 4.41, 14.26], [-7.15, -2.77, 14.3], [-4.91, 0.07, 14.4], [-2.26, 2.68, 14.52], [-8.45, -1.13, 14.71], [-2.27, 0.68, 15.02], [-6.61, -4.81, 15.71], [-5.73, -3.0, 16.02], [-0.5, 0.43, 16.21], [-3.16, 3.04, 16.33], [-7.03, -1.36, 16.43], [-9.67, -1.3, 16.48], [-4.52, 0.89, 17.88], [-1.87, 0.95, 17.93], [-5.74, -3.45, 18.02], [-8.39, -0.84, 18.14], [-3.17, 2.59, 18.33], [-8.4, -2.83, 18.64], [-6.64, -1.08, 19.44], [-0.46, 0.72, 19.58], [-6.66, -3.11, 19.83], [-9.41, -0.65, 19.9], [-1.77, 2.31, 20.14], [-4.4, 2.47, 20.15], [-4.62, 4.63, 21.59], [-8.1, -2.74, 21.51], [-0.4, 0.22, 21.6], [-3.24, 2.93, 21.77], [-9.3, -0.99, 21.88], [-2.88, 0.99, 22.56], [-6.5, -4.48, 23.7], [-6.03, -2.58, 23.46], [-0.91, 0.8, 23.44], [-4.18, 3.39, 23.66], [-7.8, -1.62, 23.7], [-9.48, 0.29, 23.78], [-3.55, -3.07, 7.07], [-5.51, 4.26, 7.12], [-3.84, -0.1, 7.19], [-6.69, 2.58, 7.43], [-2.31, -1.35, 7.58], [-6.55, 0.48, 7.4], [-5.83, -4.97, 8.55], [-4.86, -3.16, 8.69], [-10.16, 0.23, 8.83], [-7.68, 2.7, 9.08], [-5.31, 5.78, 9.15], [-3.46, -1.55, 9.26], [-8.98, 0.66, 10.62], [-6.34, 0.75, 10.69], [-4.86, -3.61, 10.77], [-2.23, -1.01, 10.93], [-7.63, 2.38, 11.12], [-6.7, 4.19, 11.37], [-4.96, 5.94, 12.09], [-5.72, -6.72, 12.4], [-4.96, 3.95, 12.59], [-3.14, -0.68, 12.71], [-6.19, 2.16, 12.8], [-4.36, -5.02, 12.85], [-4.5, -2.83, 14.26], [-6.33, 4.47, 14.3], [-10.2, 0.07, 14.4], [-7.56, 2.68, 14.52], [-3.15, -1.13, 14.71], [-7.57, 0.68, 15.02], [-5.79, 2.43, 15.71], [-4.91, 4.24, 16.02], [-5.8, 0.43, 16.21], [-3.98, -4.2, 16.33], [-1.73, -1.36, 16.43], [-4.38, -1.3, 16.48], [-9.81, 0.89, 17.88], [-7.16, 0.95, 17.93], [-4.92, 3.79, 18.02], [-3.1, -0.84, 18.14], [-3.99, -4.65, 18.33], [-3.11, -2.83, 18.64], [-1.38, -1.07, 19.36], [-5.75, 0.71, 19.65], [-5.79, 4.21, 19.79], [-3.94, -0.41, 20.05], [-7.02, 2.42, 20.09], [-5.23, -4.82, 20.12], [-5.31, -2.64, 21.53], [-2.68, -2.58, 21.52], [-5.64, 0.36, 21.68], [-3.87, -4.35, 21.64], [-3.94, -0.74, 22.04], [-8.21, 0.73, 21.72], [-6.93, 2.42, 23.19], [-6.01, 4.23, 23.27], [-7.04, 0.43, 23.37], [-3.91, -2.78, 23.68], [-1.48, -1.12, 23.85], [-5.26, -0.59, 23.81], [-2.28, 3.23, 36.08], [-7.87, -2.0, 36.13], [-7.86, -2.0, 34.08], [-2.27, 3.23, 34.08], [-2.27, 3.23, 32.0], [-7.86, -2.0, 32.0], [-7.87, -1.99, 29.91], [-2.26, 3.23, 29.94], [-2.28, 3.26, 27.85], [-7.86, -1.99, 27.82], [-8.0, -2.06, 25.6], [-2.29, 3.18, 25.78], [-4.81, 1.62, 36.08], [-4.29, 3.63, 36.13], [-4.29, 3.63, 34.08], [-4.81, 1.62, 34.08], [-4.81, 1.62, 32.0], [-4.28, 3.63, 32.0], [-4.28, 3.64, 29.93], [-4.82, 1.61, 29.94], [-4.81, 1.64, 27.88], [-4.29, 3.63, 27.91], [-4.19, 3.54, 25.52], [-4.78, 1.63, 25.79], [-7.35, 0.01, 36.08], [-6.83, 2.02, 36.13], [-6.82, 2.02, 34.08], [-7.34, 0.01, 34.08], [-7.34, 0.01, 32.0], [-6.82, 2.02, 32.0], [-6.83, 2.02, 29.92], [-7.35, 0.01, 29.9], [-7.35, 0.01, 27.8], [-6.82, 2.04, 27.86], [-6.79, 2.1, 25.88], [-7.25, 0.19, 25.63], [-0.79, 0.81, 36.08], [-6.38, -4.41, 36.13], [-6.37, -4.41, 34.08], [-0.78, 0.82, 34.08], [-0.78, 0.82, 32.0], [-6.37, -4.41, 32.0], [-6.37, -4.4, 29.91], [-0.78, 0.81, 29.92], [-0.76, 0.8, 27.85], [-6.38, -4.41, 27.85], [-6.41, -4.45, 25.73], [-0.86, 0.82, 25.69], [-3.32, -0.79, 36.08], [-2.8, 1.22, 36.13], [-2.79, 1.22, 34.08], [-3.32, -0.79, 34.08], [-3.32, -0.79, 32.0], [-2.79, 1.22, 32.0], [-2.79, 1.22, 29.92], [-3.32, -0.8, 29.93], [-3.34, -0.83, 27.84], [-2.79, 1.21, 27.89], [-2.85, 1.21, 25.93], [-3.31, -0.77, 25.82], [-5.86, -2.4, 36.08], [-5.33, -0.39, 36.13], [-5.33, -0.39, 34.08], [-5.85, -2.4, 34.08], [-5.85, -2.4, 32.0], [-5.33, -0.39, 32.0], [-5.34, -0.4, 29.91], [-5.86, -2.4, 29.9], [-5.86, -2.4, 27.79], [-5.34, -0.39, 27.84], [-5.21, -0.31, 25.67], [-5.94, -2.48, 25.65], [-3.77, 5.64, 36.08], [-9.36, 0.41, 36.13], [-9.36, 0.42, 34.08], [-3.76, 5.64, 34.08], [-3.76, 5.64, 32.0], [-9.36, 0.42, 32.0], [-9.35, 0.41, 29.91], [-3.76, 5.65, 29.93], [-3.76, 5.63, 27.79], [-9.35, 0.41, 27.82], [-9.32, 0.42, 25.61], [-3.78, 5.6, 25.77], [-6.3, 4.03, 36.08], [-1.31, -1.19, 36.13], [-1.3, -1.19, 34.08], [-6.3, 4.03, 34.08], [-6.3, 4.03, 32.0], [-1.3, -1.19, 32.0], [-1.3, -1.19, 29.92], [-6.3, 4.04, 29.92], [-6.28, 4.05, 27.86], [-1.3, -1.2, 27.85], [-1.32, -1.21, 25.72], [-6.28, 4.0, 25.59], [-4.37, -4.81, 36.08], [-3.84, -2.8, 36.13], [-3.84, -2.8, 34.08], [-4.36, -4.81, 34.08], [-4.36, -4.81, 32.0], [-3.84, -2.8, 32.0], [-3.85, -2.8, 29.91], [-4.36, -4.81, 29.92], [-4.38, -4.8, 27.81], [-3.84, -2.81, 27.85], [-3.83, -2.83, 25.55], [-4.36, -4.81, 25.78]], "relaxed_positions_A": [[-2.73, 4.17, 7.07], [-6.33, -2.98, 7.12], [-9.13, -0.1, 7.19], [-7.51, -4.66, 7.43], [-7.6, -1.35, 7.58], [-1.25, 0.48, 7.4], [-5.01, 2.27, 8.55], [-4.04, 4.07, 8.69], [-4.87, 0.23, 8.83], [-2.39, 2.7, 9.08], [-6.13, -1.46, 9.15], [-8.76, -1.55, 9.26], [-3.68, 0.66, 10.62], [-1.04, 0.75, 10.69], [-4.04, 3.63, 10.77], [-7.52, -1.01, 10.93], [-2.33, 2.38, 11.12], [-7.52, -3.05, 11.37], [-5.78, -1.29, 12.09], [-4.9, 0.52, 12.4], [-5.78, -3.29, 12.59], [-8.44, -0.68, 12.71], [-7.01, -5.08, 12.8], [-3.54, 2.22, 12.85], [-3.68, 4.41, 14.26], [-7.15, -2.77, 14.3], [-4.91, 0.07, 14.4], [-2.26, 2.68, 14.52], [-8.45, -1.13, 14.71], [-2.27, 0.68, 15.02], [-6.61, -4.81, 15.71], [-5.73, -3.0, 16.02], [-0.5, 0.43, 16.21], [-3.16, 3.04, 16.33], [-7.03, -1.36, 16.43], [-9.67, -1.3, 16.48], [-4.52, 0.89, 17.88], [-1.87, 0.95, 17.93], [-5.74, -3.45, 18.02], [-8.39, -0.84, 18.14], [-3.17, 2.59, 18.33], [-8.4, -2.83, 18.64], [-6.61, -1.1, 19.35], [-0.44, 0.71, 19.65], [-6.66, -3.11, 19.84], [-9.29, -0.58, 19.93], [-1.78, 2.29, 20.11], [-4.39, 2.48, 20.14], [-4.55, 4.6, 21.6], [-7.96, -2.84, 21.61], [-0.45, 0.12, 21.6], [-3.24, 2.88, 21.82], [-9.22, -1.0, 21.94], [-2.97, 0.93, 22.56], [-6.72, -4.59, 23.69], [-6.35, -2.64, 23.3], [-0.99, 0.66, 23.44], [-4.2, 3.3, 23.68], [-8.08, -1.87, 23.9], [-9.61, 0.09, 23.84], [-3.55, -3.07, 7.07], [-5.51, 4.26, 7.12], [-3.84, -0.1, 7.19], [-6.69, 2.58, 7.43], [-2.31, -1.35, 7.58], [-6.55, 0.48, 7.4], [-5.83, -4.97, 8.55], [-4.86, -3.16, 8.69], [-10.16, 0.23, 8.83], [-7.68, 2.7, 9.08], [-5.31, 5.78, 9.15], [-3.46, -1.55, 9.26], [-8.98, 0.66, 10.62], [-6.34, 0.75, 10.69], [-4.86, -3.61, 10.77], [-2.23, -1.01, 10.93], [-7.63, 2.38, 11.12], [-6.7, 4.19, 11.37], [-4.96, 5.94, 12.09], [-5.72, -6.72, 12.4], [-4.96, 3.95, 12.59], [-3.14, -0.68, 12.71], [-6.19, 2.16, 12.8], [-4.36, -5.02, 12.85], [-4.5, -2.83, 14.26], [-6.33, 4.47, 14.3], [-10.2, 0.07, 14.4], [-7.56, 2.68, 14.52], [-3.15, -1.13, 14.71], [-7.57, 0.68, 15.02], [-5.79, 2.43, 15.71], [-4.91, 4.24, 16.02], [-5.8, 0.43, 16.21], [-3.98, -4.2, 16.33], [-1.73, -1.36, 16.43], [-4.38, -1.3, 16.48], [-9.81, 0.89, 17.88], [-7.16, 0.95, 17.93], [-4.92, 3.79, 18.02], [-3.1, -0.84, 18.14], [-3.99, -4.65, 18.33], [-3.11, -2.83, 18.64], [-1.3, -1.09, 19.26], [-5.75, 0.72, 19.68], [-5.8, 4.2, 19.84], [-3.92, -0.39, 20.03], [-7.04, 2.42, 20.04], [-5.25, -4.78, 20.07], [-5.34, -2.57, 21.45], [-2.66, -2.47, 21.51], [-5.72, 0.32, 21.63], [-3.9, -4.3, 21.68], [-4.06, -0.79, 22.03], [-8.53, 0.97, 21.89], [-6.79, 2.42, 22.94], [-5.98, 4.17, 23.23], [-7.22, 0.4, 23.43], [-4.15, -3.03, 23.57], [-1.69, -1.2, 23.89], [-5.44, -0.75, 23.79], [-2.44, 3.04, 36.17], [-8.03, -2.19, 36.22], [-8.02, -2.18, 34.16], [-2.43, 3.04, 34.16], [-2.43, 3.04, 32.08], [-8.02, -2.18, 32.08], [-8.02, -2.17, 29.97], [-2.42, 3.05, 30.0], [-2.43, 3.08, 27.89], [-8.02, -2.17, 27.87], [-8.16, -2.23, 25.67], [-2.44, 3.01, 25.85], [-4.97, 1.43, 36.17], [-4.45, 3.44, 36.22], [-4.45, 3.44, 34.16], [-4.97, 1.43, 34.16], [-4.97, 1.43, 32.08], [-4.44, 3.44, 32.08], [-4.44, 3.45, 30.0], [-4.98, 1.43, 30.0], [-4.97, 1.48, 27.91], [-4.45, 3.44, 27.98], [-4.32, 3.36, 25.52], [-4.91, 1.44, 25.83], [-7.51, -0.18, 36.17], [-6.99, 1.83, 36.22], [-6.98, 1.84, 34.16], [-7.5, -0.18, 34.16], [-7.5, -0.17, 32.08], [-6.98, 1.84, 32.08], [-6.99, 1.83, 29.96], [-7.5, -0.17, 29.97], [-7.5, -0.2, 27.8], [-6.98, 1.84, 27.89], [-6.91, 1.88, 25.86], [-7.41, -0.06, 25.74], [-0.95, 0.63, 36.17], [-6.54, -4.6, 36.22], [-6.53, -4.6, 34.16], [-0.94, 0.63, 34.16], [-0.94, 0.63, 32.08], [-6.53, -4.6, 32.08], [-6.53, -4.59, 29.97], [-0.93, 0.63, 29.98], [-0.91, 0.63, 27.88], [-6.54, -4.6, 27.91], [-6.57, -4.58, 25.68], [-1.01, 0.67, 25.72], [-3.48, -0.98, 36.17], [-2.96, 1.03, 36.22], [-2.95, 1.03, 34.16], [-3.48, -0.98, 34.16], [-3.48, -0.98, 32.08], [-2.95, 1.03, 32.08], [-2.95, 1.02, 29.96], [-3.47, -0.98, 30.0], [-3.51, -1.06, 27.87], [-2.95, 1.02, 27.95], [-3.0, 1.02, 25.98], [-3.48, -0.98, 25.86], [-6.02, -2.59, 36.17], [-5.49, -0.58, 36.22], [-5.49, -0.58, 34.16], [-6.01, -2.59, 34.16], [-6.01, -2.59, 32.08], [-5.49, -0.58, 32.08], [-5.5, -0.58, 29.96], [-6.02, -2.59, 29.97], [-6.01, -2.6, 27.82], [-5.49, -0.57, 27.91], [-5.38, -0.55, 25.66], [-6.06, -2.63, 25.65], [-3.93, 5.45, 36.17], [-9.52, 0.23, 36.22], [-9.52, 0.23, 34.16], [-3.92, 5.45, 34.16], [-3.92, 5.45, 32.08], [-9.52, 0.23, 32.08], [-9.5, 0.23, 29.95], [-3.92, 5.47, 29.99], [-3.94, 5.41, 27.83], [-9.51, 0.23, 27.86], [-9.49, 0.22, 25.67], [-3.98, 5.42, 25.84], [-6.46, 3.84, 36.17], [-1.47, -1.38, 36.22], [-1.46, -1.38, 34.16], [-6.46, 3.85, 34.16], [-6.46, 3.85, 32.08], [-1.46, -1.38, 32.08], [-1.46, -1.38, 29.97], [-6.46, 3.85, 29.99], [-6.45, 3.87, 27.88], [-1.47, -1.36, 27.88], [-1.51, -1.39, 25.74], [-6.43, 3.82, 25.57], [-4.53, -5.0, 36.17], [-4.0, -2.99, 36.22], [-4.0, -2.99, 34.16], [-4.52, -5.0, 34.16], [-4.52, -5.0, 32.08], [-4.0, -2.99, 32.08], [-4.0, -3.0, 29.99], [-4.52, -5.0, 29.99], [-4.52, -4.95, 27.82], [-4.0, -3.0, 27.94], [-4.02, -3.07, 25.39], [-4.53, -5.0, 25.78]], "largest_force_eV_per_A": 0.123}, "notes_on_the_results": {"warnings": ["The joined cell has rearranged, moving an atom of O in HfZrO₄ by 1.5 Å, and another search could end elsewhere."]}, "run_times": ["structure search with the learned potential PET-MAD and D3 (228 atoms): 383 s on 16 vCPUs (Intel Xeon).", "r²SCAN+rVV10 potentials and edges of a bulk crystal in our DFT code (12 atoms): 6 s on 16 vCPUs (AMD EPYC).", "HSE06 band edges of a bulk crystal in our DFT code (12 atoms): 9 s on 16 vCPUs (AMD EPYC).", "r²SCAN+rVV10 relaxation of a slab in our DFT code, 5 runs (108 to 228 atoms): 39 to 1,450 s each on 16 vCPUs (AMD EPYC, Intel Xeon).", "r²SCAN+rVV10 single point of a slab in our DFT code, 5 runs (108 to 228 atoms): 33 to 523 s each on 16 vCPUs (AMD EPYC, Intel Xeon)."]}